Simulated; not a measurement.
{"material": "C2/m Ta₂Te₃(20-1) on 4H SiC(11-20)", "family": "metals on semiconductors and insulators", "design": {"substrate": "SiC 4H", "film": "Ta2Te3", "fit": 1}, "method": "One abrupt interface between two stoichiometric slabs in vacuum, at 0 K, with the film strained to the substrate. Indices are on the axes of each space group's standard setting. Each crystal was relaxed beforehand in r²SCAN+rVV10 in VASP. The learned potential PET-MAD ranked its faces and endings, and with D3 chose the arrangement, and but for magnetic metals and some other magnets set the film's thinning and inner displacements and each slab's far face, which DFT holds as they are. r²SCAN+rVV10 in our DFT code (PAW, 480 eV, dipole correction) relaxed up to 6 Å on each side of the interface, and the same atoms of each slab alone, for up to three pairs of endings. The values are those of the pair with the highest work of separation less the cost of its two cuts, which is the potential's less what the bare slabs gain in DFT. Band edges are those of the unstrained bulk crystals in HSE06, plus any spin–orbit shift from r²SCAN in VASP, lined up by the atoms' potentials in each slab's middle, and followed to the interface along any field there.", "check_against_measurements": {"summary": "The barriers were compared with published measurements on 249 pairs, whatever face was measured and with a pair's two barriers related by its measured gap, and were 0.45 eV off for electrons and 0.53 for holes (root mean square), with the largest misses on wide gaps. Their differences between two substrates under one metal beat predicting none, though for electrons only narrowly without the gaps of over 5 eV, but those between two metals on one substrate didn't: they were 0.44 eV off against 0.38, though 70% of those measured at 0.2 eV or more had the right sign. The works were compared with those of 62 pairs, mostly from liquid drops on ceramics or glass and then raised by 28% (the median by which the solid metals' calculated surface energies exceed their liquids' measured surface tensions), and were 0.76 J/m² too high on average, most of all on nitrides, SiC and diamond, and their differences were worse than predicting none (1.04 against 0.54 J/m²). The dipole is unchecked. Where two metals' barriers were calculated to differ by 0.65 eV or more, the measured difference was typically a third of that, so a ranking of metals is the calculation's, and may not hold in real contacts. The 25 electron barriers that were calculated at 0.6 eV or less, with 1.5 eV or more for holes, were 0.5 eV too low on average. About a fifth of the library was added after this comparison: most of its magnets, ordered alloys and semimetals, every crystal of over 24 atoms, and those with Pr, Nd or a noble gas. Eleven electron barriers with those metals, seven of them Cr's, were then 0.77 eV off, or 0.43 without Cr on BN, which was 2.2 eV too low. Three more were stopped unfinished.", "properties": {"electron barrier": {"bar": "missed, with an error in a change of substrate of 0.63 eV, against a bar of 0.40 and 1.31 for predicting no change", "least_change_taken_as_resolved": "0.65 eV"}, "hole barrier": {"bar": "missed, with an error in a change of substrate of 0.80 eV, against a bar of 0.40 and 1.71 for predicting no change", "least_change_taken_as_resolved": "0.8 eV"}}, "failed": {"a barrier's change between two metals on one substrate": "an error of 0.44 eV, against a bar of 0.40 and 0.38 for predicting no change", "work of separation": "an error in a change of 1.04 J/m², against a bar of 0.45 and 0.54 for predicting no change"}}, "known_limit": "Against measurements of liquid metals on crystals with a gap, this method's works of separation did worse than predicting no change. They are those of ideal, clean faces, and can be many times the measured ones, above all on diamond, SiC and nitrides.", "warnings": ["Nothing tests how far the two crystals would react in time, or whether this interface could be grown. Other faces, endings or oxygen contents can give very different values."], "substrate": {"formula": "SiC", "space_group": "P6_3mc (4H)", "lattice_lengths_A": [3.074, 3.074, 10.063], "face": "(11-20)", "cells_in_the_ending": 1, "outer_planes_before_relaxing": "Si₄C₄, Si₄C₄ at 1.5 Å", "on_the_relaxed_bare_face": "each element's outermost atom lies at a depth of 0.0 Å for C and 0.2 Å for Si", "hse06_gap_eV": 3.14, "r2scan_rvv10_gap_without_spin_orbit_coupling_eV": 2.57, "spin_orbit_coupling_included": false, "bare_ionisation_energy_eV": 6.57, "bare_electron_affinity_eV": 3.43}, "film": {"formula": "Ta2Te3", "space_group": "C2/m", "lattice_lengths_A": [14.65, 3.519, 12.299], "face": "(20-1)", "cells_in_the_ending": 1, "outer_planes_before_relaxing": "Te, Te₂ at 0.8 Å, Ta at 1.9 Å, Ta at 2.3 Å", "on_the_relaxed_bare_face": "each element's outermost atom lies at a depth of 0.0 Å for Te and 2.0 Å for Ta", "note": "The lattice lengths are the unstrained crystal's, and the bare levels the strained film's.", "bare_work_function_eV": 4.82}, "fit": "3 cells of Ta₂Te₃(20-1) on 2 of SiC(11-20), with [010] along [1-100], in 107.2 Å² and 252 atoms; the film is strained by +0.9% and −2.0% in the plane and +0.4% along its normal", "values": {"electron_barrier_eV": 1.79, "hole_barrier_eV": 1.35, "work_of_separation_J_per_m2": 0.36, "shortest_distance_across_A": 2.79, "interface_dipole_eV": -0.4}, "standard_errors": {}, "definitions": {"electron_barrier_eV": "The substrate's conduction edge less the Fermi level.", "hole_barrier_eV": "The Fermi level less the substrate's valence edge.", "work_of_separation_J_per_m2": "The energy to part the interface into two relaxed slabs, with the film still strained.", "shortest_distance_across_A": "The shortest distance between an atom of the substrate and one of the film.", "interface_dipole_eV": "How far joining raises the film's levels against the substrate's, from where a common vacuum level puts them."}, "search": ["the learned potential PET-MAD, with D3's dispersion, relaxed 32 placings, and has a work of separation of 0.44 J/m² for this one", "SiC ends, before relaxing and in one cell of its face, in Si₄C₄, Si₄C₄ at 1.5 Å", "Ta₂Te₃ ends, before relaxing and in one cell of its face, in Te, Te₂ at 0.8 Å, Ta at 1.9 Å, Ta at 2.3 Å"], "other_endings": [], "bonding": "shortest distance across 2.79 Å (Te–Si, the film's atom first); contacts within 1.17 times their covalent radii and 0.7 Å of both atoms' shortest: Te–Si 0.9 per nm² at 2.79 Å", "structure": {"cell_A": [[-10.649, 0.0, 0.0], [-5.324, -10.063, 0.0], [0.0, 0.0, 44.8]], "symbols": "Si Si Si Si C C C C Si Si Si Si C C C C Si Si Si Si C C C C Si Si Si Si C C C C Si Si Si Si C C C C Si Si Si Si C C C C Si Si Si Si C C C C Si Si Si Si C C C C Si Si Si Si C C C C Si Si Si Si C C C C Si Si Si Si C C C C Si Si Si Si C C C C Si Si Si Si C C C C Si Si Si Si C C C C Si Si Si Si C C C C Si Si Si Si C C C C Si Si Si Si C C C C Si Si Si Si C C C C Si Si Si Si C C C C Si Si Si Si C C C C Si Si Si Si C C C C Si Si Si Si C C C C Si Si Si Si C C C C Si Si Si Si C C C C Te Te Te Ta Ta Ta Ta Te Te Te Te Te Te Ta Ta Ta Ta Te Te Te Te Te Te Ta Ta Ta Ta Te Te Te Te Te Te Ta Ta Ta Ta Te Te Te Te Te Te Ta Ta Ta Ta Te Te Te Te Te Te Ta Ta Ta Ta Te Te Te", "substrate_atoms": 192, "positions_from_the_learned_potential_A": [[-13.12, -9.94, 6.86], [-8.18, -4.91, 6.87], [-9.57, -7.44, 6.89], [-6.41, -2.41, 6.89], [-8.0, -8.21, 6.62], [-7.97, -3.18, 6.62], [-9.75, -5.71, 6.7], [-6.23, -0.68, 6.7], [-10.63, -0.01, 8.14], [-10.67, -5.04, 8.14], [-7.1, -7.55, 8.11], [-8.87, -2.52, 8.11], [-10.67, -8.2, 8.16], [-10.63, -3.16, 8.16], [-7.1, -5.68, 8.16], [-8.88, -0.64, 8.16], [-7.98, -0.0, 9.72], [-8.0, -5.03, 9.72], [-9.76, -7.54, 9.73], [-6.21, -2.51, 9.73], [-7.98, -8.18, 9.7], [-7.99, -3.14, 9.7], [-9.78, -5.65, 9.71], [-6.2, -0.62, 9.71], [-10.65, -0.0, 11.25], [-10.65, -5.04, 11.25], [-7.1, -7.55, 11.24], [-8.87, -2.52, 11.24], [-10.65, -8.18, 11.25], [-10.65, -3.15, 11.25], [-7.1, -5.66, 11.24], [-8.87, -0.63, 11.24], [-7.99, -0.0, 12.78], [-7.99, -5.03, 12.78], [-9.76, -7.55, 12.78], [-6.21, -2.52, 12.78], [-7.99, -8.18, 12.78], [-7.99, -3.15, 12.78], [-9.76, -5.66, 12.78], [-6.21, -0.62, 12.78], [-10.65, -0.0, 14.32], [-10.65, -5.03, 14.32], [-7.1, -7.55, 14.32], [-8.87, -2.52, 14.32], [-10.65, -8.18, 14.32], [-10.65, -3.15, 14.32], [-7.1, -5.66, 14.32], [-8.87, -0.62, 14.32], [-7.99, -0.0, 15.86], [-7.99, -5.03, 15.86], [-9.76, -7.55, 15.86], [-6.21, -2.52, 15.86], [-7.99, -8.18, 15.86], [-7.99, -3.15, 15.86], [-9.76, -5.66, 15.86], [-6.21, -0.62, 15.86], [-10.65, -0.0, 17.39], [-10.65, -5.03, 17.39], [-7.1, -7.55, 17.39], [-8.87, -2.52, 17.39], [-10.65, -8.18, 17.39], [-10.65, -3.15, 17.39], [-7.1, -5.66, 17.39], [-8.87, -0.62, 17.39], [-7.98, -0.0, 18.93], [-7.99, -5.04, 18.92], [-9.77, -7.55, 18.94], [-6.21, -2.52, 18.93], [-7.99, -8.18, 18.93], [-7.98, -3.15, 18.92], [-9.76, -5.66, 18.93], [-6.21, -0.62, 18.94], [-10.64, -0.0, 20.46], [-10.66, -5.04, 20.45], [-7.1, -7.54, 20.45], [-8.87, -2.51, 20.43], [-10.65, -8.18, 20.48], [-10.65, -3.15, 20.46], [-7.11, -5.65, 20.46], [-8.86, -0.62, 20.47], [-13.3, -10.05, 22.04], [-8.0, -5.05, 22.03], [-9.77, -7.56, 22.06], [-6.21, -2.51, 22.06], [-8.01, -8.19, 22.01], [-7.96, -3.17, 22.0], [-9.75, -5.67, 22.02], [-6.23, -0.63, 22.07], [-5.34, -10.01, 23.48], [-10.83, -4.91, 23.33], [-6.95, -7.44, 23.33], [-9.1, -2.44, 23.22], [-10.63, -8.2, 23.53], [-10.66, -3.17, 23.51], [-7.07, -5.7, 23.47], [-9.01, -0.69, 23.39], [-7.8, -9.94, 6.86], [-2.86, -4.91, 6.87], [-4.24, -7.44, 6.89], [-11.73, -2.41, 6.89], [-13.33, -8.21, 6.62], [-2.65, -3.18, 6.62], [-4.42, -5.71, 6.7], [-0.91, -0.68, 6.7], [-5.31, -0.01, 8.14], [-5.35, -5.04, 8.14], [-12.43, -7.55, 8.11], [-3.55, -2.52, 8.11], [-5.35, -8.2, 8.16], [-5.3, -3.16, 8.16], [-12.42, -5.68, 8.16], [-3.56, -0.64, 8.16], [-2.65, -0.0, 9.72], [-2.68, -5.03, 9.72], [-4.44, -7.54, 9.73], [-11.53, -2.51, 9.73], [-13.31, -8.18, 9.7], [-2.67, -3.14, 9.7], [-4.45, -5.65, 9.71], [-0.87, -0.62, 9.71], [-5.32, -0.0, 11.25], [-5.33, -5.04, 11.25], [-12.43, -7.55, 11.24], [-3.55, -2.52, 11.24], [-5.33, -8.18, 11.25], [-5.32, -3.15, 11.25], [-12.43, -5.66, 11.24], [-3.55, -0.63, 11.24], [-2.66, -0.0, 12.78], [-13.31, -5.03, 12.78], [-4.44, -7.55, 12.78], [-11.54, -2.52, 12.78], [-13.31, -8.18, 12.78], [-2.66, -3.15, 12.78], [-4.44, -5.66, 12.78], [-0.89, -0.62, 12.78], [-5.32, -0.0, 14.32], [-5.32, -5.03, 14.32], [-12.42, -7.55, 14.32], [-3.55, -2.52, 14.32], [-5.32, -8.18, 14.32], [-5.32, -3.15, 14.32], [-12.42, -5.66, 14.32], [-3.55, -0.62, 14.32], [-2.66, -0.0, 15.86], [-13.31, -5.03, 15.86], [-4.44, -7.55, 15.86], [-11.54, -2.52, 15.86], [-13.31, -8.18, 15.86], [-2.66, -3.15, 15.86], [-4.44, -5.66, 15.86], [-0.89, -0.62, 15.86], [-5.32, -0.0, 17.39], [-5.32, -5.03, 17.39], [-12.42, -7.55, 17.39], [-3.55, -2.52, 17.39], [-5.32, -8.18, 17.39], [-5.32, -3.15, 17.39], [-12.42, -5.66, 17.39], [-3.55, -0.62, 17.39], [-2.66, -0.0, 18.92], [-13.31, -5.04, 18.93], [-4.44, -7.55, 18.94], [-11.53, -2.51, 18.92], [-13.31, -8.18, 18.94], [-2.66, -3.15, 18.92], [-4.44, -5.66, 18.93], [-0.89, -0.62, 18.93], [-5.33, -0.01, 20.48], [-5.33, -5.04, 20.45], [-12.43, -7.55, 20.47], [-3.55, -2.52, 20.43], [-5.32, -8.18, 20.48], [-5.33, -3.14, 20.48], [-12.43, -5.66, 20.46], [-3.55, -0.62, 20.43], [-2.65, -0.0, 21.98], [-13.32, -5.06, 22.03], [-4.46, -7.57, 22.08], [-11.55, -2.52, 22.02], [-13.33, -8.19, 22.07], [-2.64, -3.18, 21.98], [-4.43, -5.69, 22.02], [-0.91, -0.65, 21.99], [-10.49, -9.98, 23.48], [-5.5, -4.91, 23.31], [-12.22, -7.45, 23.39], [-3.72, -2.42, 23.24], [-5.38, -8.23, 23.54], [-5.29, -3.18, 23.55], [-12.39, -5.7, 23.48], [-3.55, -0.69, 23.37], [-8.48, -4.28, 38.18], [-6.71, -7.52, 37.42], [-6.71, -0.8, 37.38], [-6.71, -3.37, 36.21], [-8.49, -5.86, 35.89], [-12.04, -8.76, 35.52], [-8.49, -1.19, 35.23], [-8.48, -3.76, 34.06], [-6.71, -7.1, 33.98], [-6.71, -0.3, 33.26], [-6.71, -4.66, 30.81], [-12.02, -7.92, 30.1], [-8.53, -1.19, 30.09], [-8.51, -3.8, 28.87], [-6.76, -6.28, 28.56], [-13.85, -9.14, 28.25], [-6.76, -1.65, 28.0], [-6.71, -4.16, 26.74], [-8.47, -7.57, 26.58], [-8.45, -0.69, 26.07], [-4.93, -4.28, 38.18], [-13.81, -7.52, 37.42], [-3.16, -0.8, 37.38], [-3.16, -3.37, 36.21], [-4.94, -5.86, 35.89], [-8.49, -8.76, 35.52], [-4.94, -1.19, 35.23], [-4.93, -3.76, 34.06], [-13.81, -7.1, 33.98], [-3.16, -0.3, 33.26], [-3.16, -4.66, 30.81], [-8.48, -7.97, 30.05], [-4.86, -1.2, 29.99], [-4.9, -3.78, 28.84], [-13.79, -6.24, 28.56], [-10.28, -9.15, 28.16], [-3.13, -1.62, 27.78], [-3.17, -4.17, 26.64], [-4.92, -7.43, 26.68], [-5.09, -0.77, 25.99], [-12.03, -4.28, 38.18], [-10.26, -7.52, 37.42], [-10.26, -0.8, 37.38], [-10.26, -3.37, 36.21], [-12.04, -5.86, 35.89], [-4.94, -8.76, 35.52], [-1.39, -1.19, 35.23], [-12.03, -3.76, 34.06], [-10.26, -7.1, 33.98], [-10.26, -0.3, 33.26], [-10.26, -4.66, 30.81], [-4.96, -7.9, 30.12], [-1.4, -1.2, 29.95], [-12.04, -3.79, 28.81], [-10.24, -6.27, 28.54], [-6.64, -9.16, 28.12], [-10.24, -1.64, 27.88], [-10.26, -4.2, 26.68], [-12.07, -7.54, 26.65], [-1.25, -0.73, 25.81]], "relaxed_positions_A": [[-13.12, -9.94, 6.86], [-8.18, -4.91, 6.87], [-9.57, -7.44, 6.89], [-6.41, -2.41, 6.89], [-8.0, -8.21, 6.62], [-7.97, -3.18, 6.62], [-9.75, -5.71, 6.7], [-6.23, -0.68, 6.7], [-10.63, -0.01, 8.14], [-10.67, -5.04, 8.14], [-7.1, -7.55, 8.11], [-8.87, -2.52, 8.11], [-10.67, -8.2, 8.16], [-10.63, -3.16, 8.16], [-7.1, -5.68, 8.16], [-8.88, -0.64, 8.16], [-7.98, -0.0, 9.72], [-8.0, -5.03, 9.72], [-9.76, -7.54, 9.73], [-6.21, -2.51, 9.73], [-7.98, -8.18, 9.7], [-7.99, -3.14, 9.7], [-9.78, -5.65, 9.71], [-6.2, -0.62, 9.71], [-10.65, -0.0, 11.25], [-10.65, -5.04, 11.25], [-7.1, -7.55, 11.24], [-8.87, -2.52, 11.24], [-10.65, -8.18, 11.25], [-10.65, -3.15, 11.25], [-7.1, -5.66, 11.24], [-8.87, -0.63, 11.24], [-7.99, -0.0, 12.78], [-7.99, -5.03, 12.78], [-9.76, -7.55, 12.78], [-6.21, -2.52, 12.78], [-7.99, -8.18, 12.78], [-7.99, -3.15, 12.78], [-9.76, -5.66, 12.78], [-6.21, -0.62, 12.78], [-10.65, -0.0, 14.32], [-10.65, -5.03, 14.32], [-7.1, -7.55, 14.32], [-8.87, -2.52, 14.32], [-10.65, -8.18, 14.32], [-10.65, -3.15, 14.32], [-7.1, -5.66, 14.32], [-8.87, -0.62, 14.32], [-7.99, -0.0, 15.86], [-7.99, -5.03, 15.86], [-9.76, -7.55, 15.86], [-6.21, -2.52, 15.86], [-7.99, -8.18, 15.86], [-7.99, -3.15, 15.86], [-9.76, -5.66, 15.86], [-6.21, -0.62, 15.86], [-10.65, -0.0, 17.39], [-10.65, -5.03, 17.39], [-7.1, -7.55, 17.39], [-8.87, -2.52, 17.39], [-10.65, -8.18, 17.39], [-10.65, -3.15, 17.39], [-7.1, -5.66, 17.39], [-8.87, -0.62, 17.39], [-7.98, -0.0, 18.93], [-7.99, -5.04, 18.93], [-9.77, -7.56, 18.94], [-6.21, -2.52, 18.94], [-7.99, -8.18, 18.93], [-7.98, -3.15, 18.92], [-9.76, -5.66, 18.93], [-6.21, -0.63, 18.94], [-10.64, -0.0, 20.47], [-10.66, -5.03, 20.46], [-7.1, -7.55, 20.46], [-8.87, -2.52, 20.45], [-10.65, -8.18, 20.48], [-10.65, -3.15, 20.47], [-7.11, -5.66, 20.46], [-8.86, -0.63, 20.46], [-13.31, -10.08, 22.04], [-7.99, -5.06, 22.03], [-9.77, -7.57, 22.07], [-6.21, -2.52, 22.09], [-8.01, -8.2, 22.01], [-7.96, -3.18, 22.0], [-9.75, -5.68, 22.02], [-6.22, -0.64, 22.08], [-5.29, -10.0, 23.45], [-10.83, -4.94, 23.33], [-6.94, -7.46, 23.32], [-9.09, -2.46, 23.26], [-10.64, -8.21, 23.57], [-10.67, -3.2, 23.55], [-7.07, -5.71, 23.48], [-8.99, -0.72, 23.41], [-7.8, -9.94, 6.86], [-2.86, -4.91, 6.87], [-4.24, -7.44, 6.89], [-11.73, -2.41, 6.89], [-13.33, -8.21, 6.62], [-2.65, -3.18, 6.62], [-4.42, -5.71, 6.7], [-0.91, -0.68, 6.7], [-5.31, -0.01, 8.14], [-5.35, -5.04, 8.14], [-12.43, -7.55, 8.11], [-3.55, -2.52, 8.11], [-5.35, -8.2, 8.16], [-5.3, -3.16, 8.16], [-12.42, -5.68, 8.16], [-3.56, -0.64, 8.16], [-2.65, -0.0, 9.72], [-2.68, -5.03, 9.72], [-4.44, -7.54, 9.73], [-11.53, -2.51, 9.73], [-13.31, -8.18, 9.7], [-2.67, -3.14, 9.7], [-4.45, -5.65, 9.71], [-0.87, -0.62, 9.71], [-5.32, -0.0, 11.25], [-5.33, -5.04, 11.25], [-12.43, -7.55, 11.24], [-3.55, -2.52, 11.24], [-5.33, -8.18, 11.25], [-5.32, -3.15, 11.25], [-12.43, -5.66, 11.24], [-3.55, -0.63, 11.24], [-2.66, -0.0, 12.78], [-13.31, -5.03, 12.78], [-4.44, -7.55, 12.78], [-11.54, -2.52, 12.78], [-13.31, -8.18, 12.78], [-2.66, -3.15, 12.78], [-4.44, -5.66, 12.78], [-0.89, -0.62, 12.78], [-5.32, -0.0, 14.32], [-5.32, -5.03, 14.32], [-12.42, -7.55, 14.32], [-3.55, -2.52, 14.32], [-5.32, -8.18, 14.32], [-5.32, -3.15, 14.32], [-12.42, -5.66, 14.32], [-3.55, -0.62, 14.32], [-2.66, -0.0, 15.86], [-13.31, -5.03, 15.86], [-4.44, -7.55, 15.86], [-11.54, -2.52, 15.86], [-13.31, -8.18, 15.86], [-2.66, -3.15, 15.86], [-4.44, -5.66, 15.86], [-0.89, -0.62, 15.86], [-5.32, -0.0, 17.39], [-5.32, -5.03, 17.39], [-12.42, -7.55, 17.39], [-3.55, -2.52, 17.39], [-5.32, -8.18, 17.39], [-5.32, -3.15, 17.39], [-12.42, -5.66, 17.39], [-3.55, -0.62, 17.39], [-2.66, -0.0, 18.92], [-13.31, -5.04, 18.93], [-4.44, -7.55, 18.94], [-11.53, -2.52, 18.93], [-13.31, -8.18, 18.93], [-2.66, -3.15, 18.92], [-4.44, -5.66, 18.94], [-0.89, -0.63, 18.93], [-5.32, -0.0, 20.49], [-5.34, -5.03, 20.46], [-12.43, -7.55, 20.47], [-3.55, -2.52, 20.45], [-5.32, -8.18, 20.48], [-5.33, -3.14, 20.49], [-12.44, -5.66, 20.46], [-3.55, -0.63, 20.44], [-2.65, -0.02, 21.99], [-13.32, -5.06, 22.03], [-4.45, -7.57, 22.09], [-11.54, -2.53, 22.05], [-13.33, -8.21, 22.04], [-2.64, -3.19, 21.99], [-4.43, -5.69, 22.03], [-0.91, -0.65, 22.01], [-10.49, -9.98, 23.46], [-5.49, -4.93, 23.34], [-12.23, -7.47, 23.33], [-3.71, -2.44, 23.28], [-5.36, -8.23, 23.56], [-5.3, -3.19, 23.57], [-12.41, -5.73, 23.49], [-3.56, -0.7, 23.4], [-8.45, -4.21, 38.36], [-6.68, -7.46, 37.6], [-6.68, -0.73, 37.56], [-6.68, -3.31, 36.39], [-8.46, -5.8, 36.07], [-12.01, -8.69, 35.69], [-8.45, -1.13, 35.41], [-8.45, -3.69, 34.24], [-6.68, -7.03, 34.16], [-6.68, -0.24, 33.44], [-6.68, -4.59, 30.99], [-11.99, -7.85, 30.31], [-8.48, -1.15, 30.25], [-8.45, -3.75, 29.03], [-6.69, -6.19, 28.73], [-13.81, -9.1, 28.46], [-6.7, -1.54, 28.15], [-6.69, -4.11, 26.88], [-8.45, -7.47, 26.81], [-8.39, -0.59, 26.2], [-4.9, -4.21, 38.36], [-13.78, -7.46, 37.6], [-3.13, -0.73, 37.56], [-3.13, -3.31, 36.39], [-4.91, -5.8, 36.07], [-8.46, -8.69, 35.69], [-4.91, -1.13, 35.41], [-4.9, -3.69, 34.24], [-13.78, -7.03, 34.16], [-3.13, -0.24, 33.44], [-3.13, -4.59, 30.99], [-8.44, -7.88, 30.25], [-4.85, -1.16, 30.19], [-4.89, -3.74, 28.99], [-13.76, -6.17, 28.74], [-10.25, -9.12, 28.39], [-3.11, -1.53, 28.0], [-3.13, -4.13, 26.83], [-4.89, -7.41, 26.86], [-5.01, -0.65, 26.16], [-12.0, -4.21, 38.36], [-10.23, -7.46, 37.6], [-10.23, -0.73, 37.56], [-10.23, -3.31, 36.39], [-12.0, -5.8, 36.07], [-4.91, -8.69, 35.69], [-1.36, -1.13, 35.41], [-12.0, -3.69, 34.24], [-10.23, -7.03, 34.16], [-10.23, -0.24, 33.44], [-10.23, -4.59, 30.99], [-4.92, -7.84, 30.3], [-1.35, -1.15, 30.14], [-12.03, -3.75, 29.0], [-10.22, -6.19, 28.74], [-6.64, -9.12, 28.33], [-10.19, -1.51, 28.04], [-10.23, -4.13, 26.89], [-12.01, -7.47, 26.88], [-1.27, -0.64, 26.01]], "largest_force_eV_per_A": 0.064}, "run_times": ["structure search with the learned potential PET-MAD and D3 (252 atoms): 690 s on 16 vCPUs (Intel Xeon).", "r²SCAN+rVV10 potentials and edges of a bulk crystal in our DFT code (8 atoms): 9 s on 16 vCPUs (AMD EPYC).", "HSE06 band edges of a bulk crystal in our DFT code (8 atoms): 6 s on 16 vCPUs (AMD EPYC).", "r²SCAN+rVV10 relaxation of a slab in our DFT code, 3 runs (60 to 252 atoms): 147 to 1,157 s each on 16 vCPUs (AMD EPYC, Intel Xeon).", "r²SCAN+rVV10 single point of a slab in our DFT code (252 atoms): 592 s on 60 vCPUs (Intel Xeon).", "r²SCAN+rVV10 single point of a slab in our DFT code, 2 runs (60 to 192 atoms): 110 to 313 s each on 16 vCPUs (AMD EPYC, Intel Xeon)."]}